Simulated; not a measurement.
{"material": "P4₂/mnm GeO₂(100) on I-42m Cu₂CdGeTe₄(001)", "family": "junctions of semiconductors and insulators", "design": {"substrate": "Cu2CdGeTe4", "film": "GeO2", "fit": 1}, "method": "One abrupt interface between two stoichiometric slabs in vacuum, at 0 K, with the film strained to the substrate. Indices are on the axes of each space group's standard setting. Each crystal was relaxed beforehand in r²SCAN+rVV10 in VASP. The learned potential PET-MAD ranked its faces and endings, and with D3 chose the arrangement, and but for magnetic metals and some other magnets set the film's thinning and inner displacements and each slab's far face, which DFT holds as they are. r²SCAN+rVV10 in our DFT code (PAW, 480 eV, dipole correction) relaxed up to 6 Å on each side of the interface, and the same atoms of each slab alone, for up to three pairs of endings. The values are those of the pair with the highest work of separation less the cost of its two cuts, which is the potential's less what the bare slabs gain in DFT. Band edges are those of the unstrained bulk crystals in HSE06, plus any spin–orbit shift from r²SCAN in VASP, lined up by the atoms' potentials in each slab's middle, and followed to the interface along any field there.", "check_against_measurements": {"summary": "The valence offsets were compared with published measurements on 103 pairs, whatever face was measured, and the conduction offsets on 40, many of them derived from measured gaps. They were 0.91 and 0.93 eV off (root mean square). Half of the valence offsets were within 0.38 eV, but 19 missed by over 1 eV, and the worst by 3.9 eV. Sorted afterwards, those with a face that is said to be made neutral by a partly filled plane, or with a warning of a field, did no better than predicting no change, and those with a gap of over 6 eV were about 1.2 eV off. The work and the dipole are unchecked. About a fifth of the library was added after this comparison: most of its magnets, ordered alloys and semimetals, every crystal of over 24 atoms, and those with Pr, Nd or a noble gas.", "properties": {"valence offset": {"bar": "missed, with a mean error in a change of 0.92 eV, against a bar of 0.35 and 1.76 for predicting no change", "least_change_taken_as_resolved": "0.95 eV"}, "conduction offset": {"bar": "missed, with a mean error in a change of 0.70 eV, against a bar of 0.35 and 1.42 for predicting no change", "least_change_taken_as_resolved": "0.95 eV"}}}, "warnings": ["Spin–orbit coupling may close or invert Cu₂CdGeTe₄'s gap, which these edges don't allow for, so they may be out by a few tenths of an eV.", "Nothing tests how far the two crystals would react in time, or whether this interface could be grown. Other faces, endings or oxygen contents can give very different values."], "caution": "Some of these results are doubtful; see the notes after them.", "substrate": {"formula": "Cu2CdGeTe4", "space_group": "I-42m", "lattice_lengths_A": [6.153, 6.153, 11.938], "face": "(001)", "cells_in_the_ending": 1, "outer_planes_before_relaxing": "Cu, Te₂ at 1.3 Å, CdGe at 3.0 Å (the cut goes through a plane of Cu₂, and leaves it partly filled, with Cu)", "on_the_relaxed_bare_face": "each element's outermost atom lies at a depth of 0.0 Å for Cu, 0.0 Å for Te, 1.7 Å for Cd and 1.8 Å for Ge", "hse06_gap_eV": 0.53, "r2scan_rvv10_gap_without_spin_orbit_coupling_eV": 0.16, "spin_orbit_coupling_included": true, "bare_ionisation_energy_eV": 4.85, "bare_electron_affinity_eV": 4.33}, "film": {"formula": "GeO2", "space_group": "P4_2/mnm", "lattice_lengths_A": [4.4, 4.4, 2.875], "face": "(100)", "cells_in_the_ending": 1, "outer_planes_before_relaxing": "O, Ge at 0.9 Å, O at 1.7 Å, O at 2.2 Å", "on_the_relaxed_bare_face": "each element's outermost atom lies at a depth of 0.0 Å for O and 1.0 Å for Ge", "note": "The lattice lengths are the unstrained crystal's, and the bare levels the strained film's.", "hse06_gap_eV": 3.75, "r2scan_rvv10_gap_without_spin_orbit_coupling_eV": 2.51, "spin_orbit_coupling_included": true, "bare_ionisation_energy_eV": 9.59, "bare_electron_affinity_eV": 5.84}, "fit": "6 cells of GeO₂(100) on 2 of Cu₂CdGeTe₄(001), with [001] along [110], in 75.7 Å² and 208 atoms; the film is strained by +0.9% and −1.1% in the plane and +0.2% along its normal", "values": {"valence_offset_eV": -3.76, "conduction_offset_eV": -0.54, "work_of_separation_J_per_m2": 0.38, "shortest_distance_across_A": 2.19, "interface_dipole_eV": 0.98, "alignment": "a broken gap (type III), with the lower conduction edge in GeO₂ and the higher valence edge in Cu₂CdGeTe₄"}, "standard_errors": {"valence_offset_eV": 0.2, "conduction_offset_eV": 0.2, "interface_dipole_eV": 0.2}, "definitions": {"valence_offset_eV": "The film's valence edge less the substrate's.", "conduction_offset_eV": "The film's conduction edge less the substrate's.", "work_of_separation_J_per_m2": "The energy to part the interface into two relaxed slabs, with the film still strained.", "shortest_distance_across_A": "The shortest distance between an atom of the substrate and one of the film.", "interface_dipole_eV": "How far joining raises the film's levels against the substrate's, from where a common vacuum level puts them.", "standard_errors": "Rough allowances for tied endings, a field in a slab, charge in r²SCAN's bands or a semimetal's gap on the k-mesh. They aren't statistical, and leave out the method's own error."}, "search": ["the learned potential PET-MAD, with D3's dispersion, relaxed 32 placings, and has a work of separation of 0.46 J/m² for this one", "Cu₂CdGeTe₄ ends, before relaxing and in one cell of its face, in Cu, Te₂ at 1.3 Å, CdGe at 3.0 Å (the cut goes through a plane of Cu₂, and leaves it partly filled, with Cu)", "GeO₂ ends, before relaxing and in one cell of its face, in O, Ge at 0.9 Å, O at 1.7 Å, O at 2.2 Å"], "other_endings": [], "bonding": "shortest distance across 2.19 Å (O–Cu, the film's atom first); contacts within 1.17 times their covalent radii and 0.7 Å of both atoms' shortest: O–Cu 2.6 per nm² at 2.19–2.20 Å", "structure": {"cell_A": [[6.153, 6.153, 0.0], [-6.153, 6.153, 0.0], [0.0, 0.0, 56.0]], "symbols": "Cu Te Te Cd Ge Te Te Cu Cu Te Te Cd Ge Te Te Cu Cu Te Te Cd Ge Te Te Cu Cu Te Te Cd Ge Te Te Cu Cu Te Te Cd Ge Te Te Cu Cu Te Te Cd Ge Te Te Cu Cu Te Te Cd Ge Te Te Cu Cu Te Te Cd Ge Te Te Cu O Ge O O Ge O O Ge O O Ge O O Ge O O Ge O O Ge O O Ge O O Ge O O Ge O O Ge O O Ge O O Ge O O Ge O O Ge O O Ge O O Ge O O Ge O O Ge O O Ge O O Ge O O Ge O O Ge O O Ge O O Ge O O Ge O O Ge O O Ge O O Ge O O Ge O O Ge O O Ge O O Ge O O Ge O O Ge O O Ge O O Ge O O Ge O O Ge O O Ge O O Ge O O Ge O O Ge O O Ge O O Ge O O Ge O O Ge O O Ge O", "substrate_atoms": 64, "positions_from_the_learned_potential_A": [[-3.07, 6.18, 7.36], [1.26, 4.59, 7.4], [-1.23, 7.74, 7.4], [-3.08, 9.22, 8.98], [6.15, 6.15, 9.09], [4.67, 4.69, 10.7], [-4.68, 7.61, 10.7], [0.0, 3.08, 12.03], [-3.08, 6.15, 12.03], [-1.63, 7.78, 13.37], [1.63, 4.53, 13.37], [0.0, 0.0, 15.02], [3.08, 3.08, 15.02], [1.63, 1.63, 16.66], [4.53, 4.53, 16.66], [-3.08, 6.15, 18.0], [0.0, 3.08, 18.0], [1.45, 4.7, 19.34], [-1.45, 7.6, 19.34], [3.08, 3.08, 20.99], [0.0, 0.0, 20.99], [4.7, 4.7, 22.63], [1.45, 1.45, 22.63], [0.0, 3.08, 23.97], [-3.08, 6.15, 23.97], [-1.62, 7.79, 25.29], [1.62, 4.52, 25.29], [-0.01, 12.26, 27.09], [3.07, 3.07, 26.94], [-4.31, 7.63, 28.59], [4.27, 4.66, 28.61], [0.11, 9.46, 29.19], [3.08, 6.18, 7.36], [1.26, 10.75, 7.4], [-1.23, 1.58, 7.4], [3.07, 9.22, 8.98], [-0.0, 6.15, 9.09], [-1.48, 4.69, 10.7], [1.47, 7.61, 10.7], [0.0, 9.23, 12.03], [3.08, 6.15, 12.03], [-1.63, 1.63, 13.37], [-4.53, 4.53, 13.37], [0.0, 6.15, 15.02], [-3.08, 3.08, 15.02], [1.63, 7.78, 16.66], [-1.63, 4.53, 16.66], [3.08, 6.15, 18.0], [0.0, 9.23, 18.0], [-4.7, 4.7, 19.34], [-1.45, 1.45, 19.34], [-3.08, 3.08, 20.99], [0.0, 6.15, 20.99], [-1.45, 4.7, 22.63], [1.45, 7.6, 22.63], [0.0, 9.23, 23.97], [3.08, 6.15, 23.97], [-1.59, 1.59, 25.3], [1.61, 10.69, 25.3], [0.0, 6.15, 26.99], [-3.06, 3.07, 26.9], [1.74, 7.72, 28.52], [-1.75, 4.59, 28.53], [-0.11, 2.84, 29.22], [6.12, 6.15, 48.64], [4.73, 5.49, 47.67], [4.99, 7.28, 46.9], [-0.59, 10.82, 46.28], [1.08, 11.19, 45.47], [3.74, 6.48, 44.63], [0.15, 12.12, 44.11], [4.67, 5.55, 43.26], [5.1, 7.18, 42.41], [-0.54, 10.77, 41.91], [1.08, 11.19, 41.06], [3.74, 6.48, 40.2], [0.15, 12.12, 39.71], [4.67, 5.55, 38.85], [5.1, 7.18, 38.0], [-0.54, 10.77, 37.5], [1.08, 11.19, 36.65], [3.73, 6.49, 35.78], [0.15, 12.12, 35.26], [4.67, 5.56, 34.45], [5.05, 7.23, 33.62], [-0.65, 10.87, 32.99], [1.12, 11.15, 32.27], [3.6, 6.66, 31.26], [3.05, 9.23, 48.64], [1.65, 8.57, 47.67], [1.91, 10.36, 46.9], [2.48, 7.74, 46.28], [4.16, 8.12, 45.47], [0.66, 9.56, 44.63], [3.23, 9.05, 44.11], [1.6, 8.63, 43.26], [2.02, 10.26, 42.41], [2.53, 7.69, 41.91], [4.16, 8.11, 41.06], [0.66, 9.56, 40.2], [3.22, 9.05, 39.71], [1.6, 8.63, 38.85], [2.02, 10.26, 38.0], [2.53, 7.69, 37.5], [4.16, 8.11, 36.65], [0.66, 9.56, 35.78], [3.23, 9.04, 35.25], [1.59, 8.63, 34.45], [1.97, 10.29, 33.61], [2.42, 7.8, 32.98], [4.21, 8.06, 32.26], [0.45, 9.74, 31.24], [4.07, 4.1, 48.64], [2.67, 3.44, 47.67], [2.94, 5.23, 46.9], [-2.65, 8.77, 46.28], [-0.97, 9.14, 45.47], [1.69, 4.43, 44.63], [-1.9, 10.07, 44.11], [2.62, 3.5, 43.26], [3.05, 5.13, 42.41], [-2.59, 8.72, 41.91], [-0.97, 9.14, 41.06], [1.68, 4.43, 40.2], [-1.91, 10.07, 39.71], [2.62, 3.5, 38.85], [3.05, 5.13, 38.0], [-2.59, 8.72, 37.5], [-0.97, 9.14, 36.65], [1.68, 4.44, 35.78], [-1.89, 10.07, 35.26], [2.62, 3.51, 34.46], [3.0, 5.17, 33.61], [-2.71, 8.82, 32.99], [-0.96, 9.08, 32.26], [1.48, 4.64, 31.23], [0.99, 7.17, 48.64], [-0.4, 6.52, 47.67], [-0.14, 8.31, 46.9], [0.43, 5.69, 46.28], [2.11, 6.06, 45.47], [-1.39, 7.51, 44.63], [1.18, 7.0, 44.11], [-0.46, 6.58, 43.26], [-0.03, 8.21, 42.41], [0.48, 5.64, 41.91], [2.11, 6.06, 41.06], [-1.39, 7.51, 40.2], [1.17, 7.0, 39.71], [-0.46, 6.58, 38.85], [-0.03, 8.21, 38.0], [0.48, 5.64, 37.5], [2.11, 6.06, 36.65], [-1.39, 7.51, 35.78], [1.18, 7.0, 35.26], [-0.46, 6.58, 34.45], [-0.08, 8.25, 33.61], [0.38, 5.75, 33.0], [2.17, 6.02, 32.23], [-1.58, 7.69, 31.24], [2.02, 2.05, 48.64], [0.62, 1.39, 47.67], [0.89, 3.18, 46.9], [-4.7, 6.71, 46.28], [-3.02, 7.09, 45.47], [-0.36, 2.38, 44.63], [-3.95, 8.02, 44.11], [0.57, 1.45, 43.26], [1.0, 3.08, 42.41], [-4.64, 6.67, 41.91], [-3.02, 7.09, 41.06], [-0.37, 2.38, 40.2], [-3.96, 8.02, 39.71], [0.57, 1.45, 38.85], [1.0, 3.08, 38.0], [-4.64, 6.67, 37.5], [-3.02, 7.09, 36.65], [-0.37, 2.39, 35.78], [-3.95, 8.02, 35.26], [0.57, 1.46, 34.46], [0.95, 3.13, 33.61], [-4.76, 6.78, 33.0], [-2.98, 7.03, 32.22], [-0.52, 2.56, 31.26], [-1.06, 5.12, 48.64], [-2.45, 4.47, 47.67], [-2.19, 6.26, 46.9], [-1.62, 3.64, 46.28], [0.06, 4.01, 45.47], [-3.44, 5.46, 44.63], [-0.88, 4.95, 44.11], [-2.51, 4.52, 43.26], [-2.08, 6.15, 42.41], [-1.57, 3.59, 41.91], [0.06, 4.01, 41.06], [-3.44, 5.46, 40.2], [-0.88, 4.95, 39.71], [-2.51, 4.52, 38.85], [-2.08, 6.15, 38.0], [-1.57, 3.59, 37.5], [0.06, 4.01, 36.65], [-3.44, 5.46, 35.78], [-0.87, 4.94, 35.25], [-2.51, 4.53, 34.45], [-2.13, 6.19, 33.6], [-1.68, 3.7, 32.97], [0.12, 4.0, 32.27], [-3.66, 5.63, 31.25]], "relaxed_positions_A": [[-3.07, 6.18, 7.36], [1.26, 4.59, 7.4], [-1.23, 7.74, 7.4], [-3.08, 9.22, 8.98], [6.15, 6.15, 9.09], [4.67, 4.69, 10.7], [-4.68, 7.61, 10.7], [0.0, 3.08, 12.03], [-3.08, 6.15, 12.03], [-1.63, 7.78, 13.37], [1.63, 4.53, 13.37], [0.0, 0.0, 15.02], [3.08, 3.08, 15.02], [1.63, 1.63, 16.66], [4.53, 4.53, 16.66], [-3.08, 6.15, 18.0], [0.0, 3.08, 18.0], [1.45, 4.7, 19.34], [-1.45, 7.6, 19.34], [3.08, 3.08, 20.99], [0.0, 0.0, 20.99], [4.7, 4.7, 22.63], [1.45, 1.45, 22.63], [0.0, 3.08, 23.97], [-3.08, 6.15, 23.97], [-1.61, 7.78, 25.31], [1.62, 4.52, 25.3], [-0.0, 12.28, 27.07], [3.08, 3.08, 26.95], [-4.32, 7.65, 28.64], [4.28, 4.67, 28.65], [0.06, 9.4, 29.08], [3.08, 6.18, 7.36], [1.26, 10.75, 7.4], [-1.23, 1.58, 7.4], [3.07, 9.22, 8.98], [-0.0, 6.15, 9.09], [-1.48, 4.69, 10.7], [1.47, 7.61, 10.7], [0.0, 9.23, 12.03], [3.08, 6.15, 12.03], [-1.63, 1.63, 13.37], [-4.53, 4.53, 13.37], [0.0, 6.15, 15.02], [-3.08, 3.08, 15.02], [1.63, 7.78, 16.66], [-1.63, 4.53, 16.66], [3.08, 6.15, 18.0], [0.0, 9.23, 18.0], [-4.7, 4.7, 19.34], [-1.45, 1.45, 19.34], [-3.08, 3.08, 20.99], [0.0, 6.15, 20.99], [-1.45, 4.7, 22.63], [1.45, 7.6, 22.63], [0.0, 9.23, 23.97], [3.08, 6.15, 23.97], [-1.59, 1.6, 25.32], [1.61, 10.69, 25.32], [-0.0, 6.14, 26.98], [-3.07, 3.07, 26.93], [1.74, 7.69, 28.58], [-1.77, 4.63, 28.59], [-0.07, 2.93, 29.12], [6.11, 6.16, 48.59], [4.72, 5.51, 47.62], [4.98, 7.3, 46.85], [-0.6, 10.83, 46.22], [1.07, 11.21, 45.42], [3.73, 6.5, 44.58], [0.14, 12.14, 44.06], [4.66, 5.56, 43.21], [5.09, 7.19, 42.36], [-0.55, 10.78, 41.86], [1.07, 11.2, 41.01], [3.72, 6.5, 40.15], [0.13, 12.14, 39.66], [4.66, 5.56, 38.8], [5.09, 7.19, 37.95], [-0.55, 10.78, 37.45], [1.07, 11.2, 36.6], [3.73, 6.49, 35.76], [0.15, 12.13, 35.23], [4.66, 5.56, 34.4], [5.04, 7.24, 33.59], [-0.66, 10.87, 32.96], [1.12, 11.15, 32.21], [3.62, 6.64, 31.26], [3.03, 9.24, 48.59], [1.64, 8.58, 47.62], [1.9, 10.37, 46.85], [2.47, 7.75, 46.22], [4.15, 8.13, 45.42], [0.65, 9.57, 44.58], [3.22, 9.06, 44.06], [1.58, 8.64, 43.21], [2.01, 10.27, 42.36], [2.52, 7.71, 41.86], [4.15, 8.13, 41.01], [0.65, 9.57, 40.15], [3.21, 9.06, 39.66], [1.58, 8.64, 38.8], [2.01, 10.27, 37.95], [2.52, 7.71, 37.45], [4.15, 8.13, 36.6], [0.66, 9.57, 35.75], [3.22, 9.05, 35.22], [1.58, 8.63, 34.39], [1.96, 10.31, 33.59], [2.42, 7.81, 32.94], [4.21, 8.07, 32.2], [0.48, 9.74, 31.22], [4.06, 4.11, 48.59], [2.66, 3.46, 47.62], [2.93, 5.24, 46.85], [-2.66, 8.78, 46.22], [-0.98, 9.15, 45.42], [1.68, 4.45, 44.58], [-1.91, 10.09, 44.06], [2.61, 3.51, 43.21], [3.04, 5.14, 42.36], [-2.6, 8.73, 41.86], [-0.98, 9.15, 41.01], [1.67, 4.45, 40.15], [-1.92, 10.09, 39.66], [2.61, 3.51, 38.8], [3.04, 5.14, 37.95], [-2.6, 8.73, 37.45], [-0.98, 9.15, 36.6], [1.68, 4.44, 35.76], [-1.9, 10.08, 35.22], [2.61, 3.52, 34.39], [2.99, 5.19, 33.58], [-2.71, 8.83, 32.94], [-0.95, 9.09, 32.19], [1.49, 4.63, 31.2], [0.98, 7.19, 48.59], [-0.41, 6.53, 47.62], [-0.15, 8.32, 46.85], [0.42, 5.7, 46.22], [2.1, 6.08, 45.42], [-1.4, 7.52, 44.58], [1.16, 7.01, 44.06], [-0.47, 6.59, 43.21], [-0.04, 8.22, 42.36], [0.47, 5.65, 41.86], [2.1, 6.08, 41.01], [-1.4, 7.52, 40.15], [1.16, 7.01, 39.66], [-0.47, 6.59, 38.8], [-0.04, 8.22, 37.95], [0.47, 5.65, 37.45], [2.1, 6.08, 36.6], [-1.4, 7.52, 35.75], [1.17, 7.01, 35.23], [-0.47, 6.59, 34.39], [-0.09, 8.27, 33.58], [0.37, 5.76, 32.96], [2.17, 6.02, 32.17], [-1.54, 7.67, 31.22], [2.01, 2.06, 48.59], [0.61, 1.41, 47.62], [0.88, 3.19, 46.85], [-4.71, 6.73, 46.22], [-3.03, 7.1, 45.42], [-0.37, 2.4, 44.58], [-3.96, 8.04, 44.06], [0.56, 1.46, 43.21], [0.98, 3.09, 42.36], [-4.66, 6.68, 41.86], [-3.03, 7.1, 41.01], [-0.38, 2.4, 40.15], [-3.97, 8.04, 39.66], [0.56, 1.46, 38.8], [0.98, 3.09, 37.95], [-4.66, 6.68, 37.45], [-3.03, 7.1, 36.6], [-0.36, 2.39, 35.76], [-3.95, 8.03, 35.23], [0.56, 1.46, 34.4], [0.94, 3.14, 33.58], [-4.76, 6.78, 32.95], [-2.98, 7.04, 32.16], [-0.52, 2.56, 31.23], [-1.07, 5.14, 48.59], [-2.46, 4.48, 47.62], [-2.2, 6.27, 46.85], [-1.63, 3.65, 46.22], [0.04, 4.03, 45.42], [-3.45, 5.47, 44.58], [-0.89, 4.96, 44.06], [-2.52, 4.54, 43.21], [-2.09, 6.17, 42.36], [-1.58, 3.6, 41.86], [0.05, 4.03, 41.01], [-3.45, 5.47, 40.15], [-0.89, 4.96, 39.66], [-2.52, 4.54, 38.8], [-2.09, 6.17, 37.95], [-1.58, 3.6, 37.45], [0.05, 4.03, 36.6], [-3.44, 5.47, 35.76], [-0.88, 4.95, 35.23], [-2.52, 4.54, 34.39], [-2.15, 6.21, 33.58], [-1.68, 3.71, 32.95], [0.11, 3.99, 32.21], [-3.62, 5.6, 31.24]], "largest_force_eV_per_A": 0.134}, "notes_on_the_results": {"known_limit": "Our DFT code often warns that a k-mesh, which is shifted off Γ, lacks the crystal's symmetry. For 107 bulk crystals with that warning, the HSE06 gaps were within 0.1 eV of VASP's. Its effect on the slabs is untested. ", "warnings": ["Cu₂CdGeTe₄'s bare levels, and so the dipole, are those of its partly filled plane, and may be far from a real surface's. So may the line-up, where the crystals hardly bond.", "The slab of GeO₂ carries a field, by which its levels are put 0.14 eV lower at the interface than in its middle. The values are less sure for that.", "In r²SCAN's narrower gaps the two crystals' bands overlap, so charge that passes between them may make the offsets too small.", "Alone, the slab of Cu₂CdGeTe₄ has rearranged, moving an atom of Cu by 1.3 Å, much as in the joined cell. Its bare levels are that slab's, and the work is measured against it."]}, "run_times": ["structure search with the learned potential PET-MAD and D3 (208 atoms): 926 s on 16 vCPUs (AMD EPYC).", "r²SCAN+rVV10 potentials and edges of a bulk crystal in our DFT code, 2 runs (6 to 8 atoms): 4 to 7 s each on 16 vCPUs (AMD EPYC).", "HSE06 band edges of a bulk crystal in our DFT code, 2 runs (6 to 8 atoms): 5 to 37 s each on 16 vCPUs (AMD EPYC).", "r²SCAN+rVV10 relaxation of a slab in our DFT code, 3 runs (64 to 208 atoms): 75 to 1,139 s each on 16 vCPUs (Intel Xeon).", "r²SCAN+rVV10 single point of a slab in our DFT code (208 atoms): 339 s on 60 vCPUs (Intel Xeon).", "r²SCAN+rVV10 single point of a slab in our DFT code, 2 runs (64 to 144 atoms): 91 to 182 s each on 16 vCPUs (Intel Xeon)."]}